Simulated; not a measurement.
{"series": "Adsorption of the hydrides of Si, P, S and Cl on Ge(100)-(2×1), with one OH and one H on each dimer, and every OH on the same side of the row", "what_changes": "the element", "about": "These values are gathered from the members' own records, and the series may have further members that aren't given here. A pair of members is compared in the methods that have both. The methods disagree on it if two put it in opposite orders, each by more than any stated margin, and it's otherwise too close to tell if one is within that margin. Signs are counted likewise. A percentage is null where the mean size is within the margin. Agreement between methods doesn't show that they're right.", "quantities": [{"quantity": "adsorption energy, in eV", "methods_and_checks": ["Plane-wave PAW DFT, with one adsorbate in a periodic slab's cell. A learned potential proposed the poses, r²SCAN+rVV10 relaxed the best, and the other functionals took its lowest structure, which they relaxed again on metals and left as it was elsewhere, so another form may be lower in them. Each value is for the lowest structure found in which the adsorbate stays whole, counted from the clean slab and the free adsorbate, and is negative for binding. A member that reacted in every start, or in effect in its lowest structure, is missing. Reactions weren't searched for and no barrier was calculated, so a member with no remark on a lower product may be only metastable too. Members can also differ in their cell, as each one's coverage shows, and unlike surfaces in their slab's thickness and in how fully they're ended."], "members": [{"member": "SiH4", "note": "0.8 per nm²; no bond to the surface; its class is unchecked against measurements", "r²SCAN+rVV10": -0.31, "rev-vdW-DF2": -0.28, "RPBE-D3": -0.26, "HSE06-D3": -0.37, "ωB97M-V": -0.35}, {"member": "PH3", "note": "0.8 per nm²; no bond to the surface; its class is unchecked against measurements", "r²SCAN+rVV10": -0.34, "rev-vdW-DF2": -0.33, "RPBE-D3": -0.31, "HSE06-D3": -0.38, "ωB97M-V": -0.32}, {"member": "H2S", "note": "0.8 per nm²; hydrogen-bonded; its class is unchecked against measurements", "r²SCAN+rVV10": -0.46, "rev-vdW-DF2": -0.44, "RPBE-D3": -0.42, "HSE06-D3": -0.5, "ωB97M-V": -0.4}, {"member": "HCl", "note": "0.8 per nm²; hydrogen-bonded; the search also met a lower product of a reaction, at -1.23 eV in r²SCAN+rVV10; its class is unchecked against measurements", "r²SCAN+rVV10": -0.41, "rev-vdW-DF2": -0.39, "RPBE-D3": -0.32, "HSE06-D3": -0.39, "ωB97M-V": -0.35}], "agreement": {"margin": 0.05, "all methods": {"on_each_member's_sign": {"agree": 4, "disagree": 0}, "on_each_pair's_order": {"agree": 1, "disagree": 0, "too_close_to_tell": 5}}, "rev-vdW-DF2 against r²SCAN+rVV10": {"on_each_member's_sign": {"agree": 4, "disagree": 0}, "on_each_pair's_order": {"agree": 4, "disagree": 0, "too_close_to_tell": 2}, "mean_difference": 0.02, "mean_absolute_difference_as_percent_of_the_mean_size": 5.3, "mean_absolute_difference_in_changes_between_members_as_percent_of_their_mean_size": 11.5}, "RPBE-D3 against r²SCAN+rVV10": {"on_each_member's_sign": {"agree": 4, "disagree": 0}, "on_each_pair's_order": {"agree": 3, "disagree": 0, "too_close_to_tell": 3}, "mean_difference": 0.0525, "mean_absolute_difference_as_percent_of_the_mean_size": 13.8, "mean_absolute_difference_in_changes_between_members_as_percent_of_their_mean_size": 36.5}, "HSE06-D3 against r²SCAN+rVV10": {"on_each_member's_sign": {"agree": 4, "disagree": 0}, "on_each_pair's_order": {"agree": 2, "disagree": 0, "too_close_to_tell": 4}, "mean_difference": -0.03, "mean_absolute_difference_as_percent_of_the_mean_size": 10.5, "mean_absolute_difference_in_changes_between_members_as_percent_of_their_mean_size": 46.2}, "ωB97M-V against r²SCAN+rVV10": {"on_each_member's_sign": {"agree": 4, "disagree": 0}, "on_each_pair's_order": {"agree": 1, "disagree": 0, "too_close_to_tell": 5}, "mean_difference": 0.025, "mean_absolute_difference_as_percent_of_the_mean_size": 11.8, "mean_absolute_difference_in_changes_between_members_as_percent_of_their_mean_size": 65.4}}}]}